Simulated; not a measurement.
{"formula": "Ba2NiC2", "space_group": "P-3m1", "property": "magnetic ground state among collinear orders", "method": {"name": "r²SCAN", "program": "dft", "known_error": "On metals of V to Ni other than oxides and halides in our tests, it told rightly whether a magnet has a net moment or is an antiferromagnet in 82 of 96, made strong magnets' net moments 14% too large on average, and gave moments to 13 of 22 that have no magnetic order. Its competing phases and elements may have used any of our builds. Put on one zero, their energies agreed within 0.13 meV per atom in nine of ten, but about one magnetic run in fifty ended in another state."}, "notes": ["The moments are spins alone, and a site's is that within a sphere whose radius is about 0.4 of its atom's shortest bond.", "The polarisation is averaged over about 0.1 eV.", "Moments that are too large can reverse the polarisation's sign, as they do in iron.", "In our tests r²SCAN made most magnetic metals' net moments too large, a few by over half. A weak moment can be several times too large, and even a large one may not be real."], "caution": "Some of these results are doubtful; see the notes after them.", "values": {"magnetic_order": "ferromagnetic", "kind_of_order_is_decided_in_this_method": false, "net_moment_μB_per_formula_unit": 1.2, "magnetisation_T": 0.12, "site_moments_μB": {"Ba": 0.1, "Ni": 0.15}, "spin_polarisation_at_fermi_level_percent": 15, "list_of_orders": [{"order": "parallel spins", "energy_meV_per_magnetic_atom": 0}, {"order": "spins opposed in all of the Ni–Ni pairs at 4.93 Å", "energy_meV_per_magnetic_atom": 94}, {"order": "no moments", "energy_meV_per_magnetic_atom": 110}]}, "structure": {"cell": {"a": 5.168, "c": 4.931}, "sites": [["Ba", "2d", "1/3", "2/3", 0.2859], ["Ni", "1a", 0, 0, 0], ["C", "2c", 0, 0, 0.3675]], "relaxed_in": "r²SCAN", "starting_structure": "a guess, made by putting other elements into another crystal's structure, and relaxing or resizing it with learned potentials"}, "ground_state": {"method": "r²SCAN", "program": "dft", "energy_above_hull_meV_per_atom": 0}, "notes_on_the_results": {"notes": ["A rougher run with slight opposed spins ended close enough in energy to parallel spins that those may not be the lowest, so the kind of order isn't decided.", "By their coarse meshes of k-points, the list's energies can be several meV off.", "This is the lowest state found from six collinear starts. The list's distances and energies, per Ni, are from rougher runs with fewer k-points, on the structure relaxed from parallel spins. With the two compared states relaxed and with the full k-points, the best other state lies 89 meV per Ni higher. Most of the moment lies outside the spheres of the atoms that count as magnetic, so these energies aren't couplings between those atoms' spins. One rougher run, whose opposed spins are slight within the atomic spheres, ended 14.8 meV per Ni above parallel spins, and isn't counted among the other states. So parallel spins may lead by less or not at all."]}}